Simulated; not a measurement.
{"material": "F-43m BN(110) on Fm-3m Cs₂PtCl₆(110)", "family": "junctions of semiconductors and insulators", "design": {"substrate": "Cs2PtCl6", "film": "BN F-43m", "fit": 1}, "method": "One abrupt interface between two stoichiometric slabs in vacuum, at 0 K, with the film strained to the substrate. Indices are on the axes of each space group's standard setting. Each crystal was relaxed beforehand in r²SCAN+rVV10 in VASP. The learned potential PET-MAD ranked its faces and endings, and with D3 chose the arrangement, and but for magnetic metals and some other magnets set the film's thinning and inner displacements and each slab's far face, which DFT holds as they are. r²SCAN+rVV10 in our DFT code (PAW, 480 eV, dipole correction) relaxed up to 6 Å on each side of the interface, and the same atoms of each slab alone, for up to three pairs of endings. The values are those of the pair with the highest work of separation less the cost of its two cuts, which is the potential's less what the bare slabs gain in DFT. Band edges are those of the unstrained bulk crystals in HSE06, plus any spin–orbit shift from r²SCAN in VASP, lined up by the atoms' potentials in each slab's middle, and followed to the interface along any field there.", "check_against_measurements": {"summary": "The valence offsets were compared with published measurements on 103 pairs, whatever face was measured, and the conduction offsets on 40, many of them derived from measured gaps. They were 0.91 and 0.93 eV off (root mean square). Half of the valence offsets were within 0.38 eV, but 19 missed by over 1 eV, and the worst by 3.9 eV. Sorted afterwards, those with a face that is said to be made neutral by a partly filled plane, or with a warning of a field, did no better than predicting no change, and those with a gap of over 6 eV were about 1.2 eV off. The work and the dipole are unchecked. About a fifth of the library was added after this comparison: most of its magnets, ordered alloys and semimetals, every crystal of over 24 atoms, and those with Pr, Nd or a noble gas.", "properties": {"valence offset": {"bar": "missed, with a mean error in a change of 0.92 eV, against a bar of 0.35 and 1.76 for predicting no change", "least_change_taken_as_resolved": "0.95 eV"}, "conduction offset": {"bar": "missed, with a mean error in a change of 0.70 eV, against a bar of 0.35 and 1.42 for predicting no change", "least_change_taken_as_resolved": "0.95 eV"}}}, "known_limit": "Our DFT code often warns that a k-mesh, which is shifted off Γ, lacks the crystal's symmetry. For 107 bulk crystals with that warning, the HSE06 gaps were within 0.1 eV of VASP's. Its effect on the slabs is untested.", "warnings": ["Nothing tests how far the two crystals would react in time, or whether this interface could be grown. Other faces, endings or oxygen contents can give very different values."], "caution": "Some of these results are doubtful; see the notes after them.", "substrate": {"formula": "Cs2PtCl6", "space_group": "Fm-3m", "lattice_lengths_A": [10.153, 10.153, 10.153], "face": "(110)", "cells_in_the_ending": 1, "outer_planes_before_relaxing": "Cl₂, Cs₂PtCl₂ at 1.7 Å (the cut goes through a plane of Cl₄, and leaves it partly filled, with Cl₂)", "on_the_relaxed_bare_face": "each element's outermost atom lies at a depth of 0.0 Å for Cl, 1.6 Å for Pt and 1.6 Å for Cs", "hse06_gap_eV": 3.15, "r2scan_rvv10_gap_without_spin_orbit_coupling_eV": 2.18, "spin_orbit_coupling_included": true, "bare_ionisation_energy_eV": 7.84, "bare_electron_affinity_eV": 4.69}, "film": {"formula": "BN", "space_group": "F-43m", "lattice_lengths_A": [3.611, 3.611, 3.611], "face": "(110)", "cells_in_the_ending": 1, "outer_planes_before_relaxing": "BN, BN at 1.3 Å, BN at 2.6 Å", "on_the_relaxed_bare_face": "each element's outermost atom lies at a depth of 0.0 Å for N and 0.2 Å for B", "note": "The lattice lengths are the unstrained crystal's, and the bare levels the strained film's.", "hse06_gap_eV": 5.79, "r2scan_rvv10_gap_without_spin_orbit_coupling_eV": 4.96, "spin_orbit_coupling_included": false, "bare_ionisation_energy_eV": 7.94, "bare_electron_affinity_eV": 2.14}, "fit": "8 cells of BN(110) on 1 of Cs₂PtCl₆(110), with [001] along [1-10], in 72.9 Å² and 230 atoms; the film is strained by −0.6% and −0.6% in the plane and +0.3% along its normal", "values": {"valence_offset_eV": 0.49, "conduction_offset_eV": 3.13, "work_of_separation_J_per_m2": 0.27, "shortest_distance_across_A": 2.24, "interface_dipole_eV": 0.58, "alignment": "staggered (type II), with the lower conduction edge in Cs₂PtCl₆ and the higher valence edge in BN"}, "standard_errors": {}, "definitions": {"valence_offset_eV": "The film's valence edge less the substrate's.", "conduction_offset_eV": "The film's conduction edge less the substrate's.", "work_of_separation_J_per_m2": "The energy to part the interface into two relaxed slabs, with the film still strained.", "shortest_distance_across_A": "The shortest distance between an atom of the substrate and one of the film.", "interface_dipole_eV": "How far joining raises the film's levels against the substrate's, from where a common vacuum level puts them."}, "search": ["the learned potential PET-MAD, with D3's dispersion, relaxed 32 placings, and has a work of separation of 0.35 J/m² for this one", "Cs₂PtCl₆ ends, before relaxing and in one cell of its face, in Cl₂, Cs₂PtCl₂ at 1.7 Å (the cut goes through a plane of Cl₄, and leaves it partly filled, with Cl₂)", "BN ends, before relaxing and in one cell of its face, in BN, BN at 1.3 Å, BN at 2.6 Å"], "other_endings": [], "bonding": "shortest distance across 2.24 Å (B–Cl, the film's atom first); contacts within 1.17 times their covalent radii and 0.7 Å of both atoms' shortest: N–Cs 5.5 per nm² at 3.58–3.67 Å, B–Cs 2.7 per nm² at 3.71–3.72 Å", "structure": {"cell_A": [[7.179, 0.0, 0.0], [0.0, 10.153, 0.0], [0.0, 0.0, 50.4]], "symbols": "Cl Cl Cs Cs Pt Cl Cl Cl Cl Cl Cl Cs Cs Pt Cl Cl Cl Cl Cl Cl Cs Cs Pt Cl Cl Cl Cl Cl Cl Cs Cs Pt Cl Cl Cl Cl Cl Cl Cs Cs Pt Cl Cl Cl Cl Cl Cl Cs Cs Pt Cl Cl Cl Cl B N B N B N B N B N B N B N B N B N B N B N B N B N B N B N B N B N B N B N B N B N B N B N B N B N B N B N B N B N B N B N B N B N B N B N B N B N B N B N B N B N B N B N B N B N B N B N B N B N B N B N B N B N B N B N B N B N B N B N B N B N B N B N B N B N B N B N B N B N B N B N B N B N B N B N B N B N B N B N B N B N B N B N B N B N B N B N B N", "substrate_atoms": 54, "positions_from_the_learned_potential_A": [[1.93, 5.07, 7.32], [5.24, 5.07, 7.32], [0.0, 7.52, 8.98], [0.0, 2.63, 8.98], [3.59, 5.08, 8.96], [3.59, 2.73, 8.96], [3.59, 7.42, 8.96], [5.25, 5.07, 10.63], [1.93, 5.07, 10.63], [5.53, 10.15, 10.88], [1.65, 10.15, 10.88], [3.59, 2.55, 12.56], [3.59, 7.6, 12.55], [0.0, 0.0, 12.54], [0.0, 7.82, 12.55], [0.0, 2.34, 12.54], [1.65, 10.15, 14.2], [5.53, 10.15, 14.2], [1.94, 5.08, 14.48], [5.24, 5.08, 14.48], [0.0, 7.61, 16.14], [0.0, 2.54, 16.14], [3.59, 5.08, 16.14], [3.59, 2.74, 16.14], [3.59, 7.42, 16.14], [5.24, 5.08, 17.79], [1.94, 5.08, 17.79], [5.53, 10.15, 18.07], [1.65, 10.15, 18.07], [3.59, 2.54, 19.73], [3.59, 7.61, 19.73], [0.0, 0.0, 19.73], [0.0, 7.81, 19.73], [0.0, 2.34, 19.73], [1.65, 0.0, 21.38], [5.53, 0.0, 21.38], [1.94, 5.08, 21.66], [5.24, 5.08, 21.66], [0.0, 7.62, 23.27], [0.0, 2.54, 23.27], [3.59, 5.08, 23.32], [3.59, 2.75, 23.34], [3.59, 7.42, 23.33], [5.24, 5.09, 24.99], [1.91, 5.09, 24.97], [5.55, 0.01, 25.19], [1.68, 0.02, 25.32], [3.54, 2.66, 26.91], [3.54, 7.52, 26.91], [7.13, 0.02, 26.89], [7.14, 7.83, 26.9], [7.14, 2.36, 26.9], [1.69, 0.02, 28.5], [5.25, 0.02, 28.31], [0.73, 2.57, 42.86], [0.07, 3.84, 43.08], [6.3, 3.84, 41.85], [5.43, 2.57, 41.83], [4.51, 2.57, 40.51], [0.02, 3.84, 40.52], [6.31, 3.84, 39.25], [5.41, 2.57, 39.25], [0.92, 2.57, 37.97], [0.02, 3.84, 37.97], [6.31, 3.84, 36.69], [5.41, 2.57, 36.69], [4.51, 2.57, 35.41], [0.02, 3.84, 35.41], [6.31, 3.84, 34.13], [5.41, 2.57, 34.13], [4.51, 2.56, 32.88], [0.02, 3.83, 32.87], [6.3, 3.83, 31.55], [5.43, 2.57, 31.57], [4.33, 2.56, 30.55], [0.06, 3.84, 30.31], [4.32, 2.57, 42.86], [3.66, 3.84, 43.08], [2.71, 3.84, 41.85], [1.84, 2.57, 41.83], [0.92, 2.57, 40.51], [3.61, 3.84, 40.52], [2.72, 3.84, 39.25], [1.82, 2.57, 39.25], [4.51, 2.57, 37.97], [3.61, 3.84, 37.97], [2.72, 3.84, 36.69], [1.82, 2.57, 36.69], [0.92, 2.57, 35.41], [3.61, 3.84, 35.41], [2.72, 3.84, 34.13], [1.82, 2.57, 34.13], [0.92, 2.56, 32.88], [3.61, 3.83, 32.86], [2.71, 3.83, 31.54], [1.84, 2.57, 31.56], [0.71, 2.56, 30.53], [3.68, 3.83, 30.3], [0.73, 5.1, 42.86], [0.07, 6.37, 43.08], [6.3, 6.37, 41.85], [5.43, 5.1, 41.83], [4.51, 5.1, 40.51], [0.02, 6.37, 40.52], [6.31, 6.37, 39.25], [5.41, 5.1, 39.25], [0.92, 5.1, 37.97], [0.02, 6.37, 37.97], [6.31, 6.37, 36.69], [5.41, 5.1, 36.69], [4.51, 5.1, 35.41], [0.02, 6.37, 35.41], [6.31, 6.37, 34.13], [5.41, 5.1, 34.13], [4.5, 5.1, 32.88], [0.02, 6.37, 32.86], [6.3, 6.38, 31.55], [5.42, 5.1, 31.56], [4.33, 5.1, 30.53], [0.06, 6.37, 30.31], [4.32, 5.1, 42.86], [3.66, 6.37, 43.08], [2.71, 6.37, 41.85], [1.84, 5.1, 41.83], [0.92, 5.1, 40.51], [3.61, 6.37, 40.52], [2.72, 6.37, 39.25], [1.82, 5.1, 39.25], [4.51, 5.1, 37.97], [3.61, 6.37, 37.97], [2.72, 6.37, 36.69], [1.82, 5.1, 36.69], [0.92, 5.1, 35.41], [3.61, 6.37, 35.41], [2.72, 6.37, 34.13], [1.82, 5.1, 34.13], [0.92, 5.1, 32.88], [3.61, 6.37, 32.86], [2.7, 6.38, 31.54], [1.84, 5.1, 31.55], [0.72, 5.11, 30.53], [3.67, 6.37, 30.3], [0.73, 7.64, 42.86], [0.07, 8.91, 43.08], [6.3, 8.91, 41.85], [5.43, 7.64, 41.83], [4.51, 7.64, 40.51], [0.02, 8.91, 40.52], [6.31, 8.91, 39.25], [5.41, 7.64, 39.25], [0.92, 7.64, 37.97], [0.02, 8.91, 37.97], [6.31, 8.91, 36.69], [5.41, 7.64, 36.69], [4.51, 7.64, 35.41], [0.02, 8.91, 35.41], [6.31, 8.91, 34.13], [5.41, 7.64, 34.13], [4.5, 7.65, 32.89], [0.02, 8.91, 32.87], [6.31, 8.92, 31.55], [5.42, 7.64, 31.57], [4.32, 7.65, 30.55], [0.04, 8.9, 30.34], [4.32, 7.64, 42.86], [3.66, 8.91, 43.08], [2.71, 8.91, 41.85], [1.84, 7.64, 41.83], [0.92, 7.64, 40.51], [3.61, 8.91, 40.52], [2.72, 8.91, 39.25], [1.82, 7.64, 39.25], [4.51, 7.64, 37.97], [3.61, 8.91, 37.97], [2.72, 8.91, 36.69], [1.82, 7.64, 36.69], [0.92, 7.64, 35.41], [3.61, 8.91, 35.41], [2.72, 8.91, 34.13], [1.82, 7.64, 34.13], [0.92, 7.65, 32.88], [3.61, 8.91, 32.87], [2.71, 8.92, 31.54], [1.83, 7.64, 31.55], [0.71, 7.65, 30.53], [3.67, 8.91, 30.33], [0.73, 0.03, 42.86], [0.07, 1.3, 43.08], [6.3, 1.3, 41.85], [5.43, 0.03, 41.83], [4.51, 0.03, 40.51], [0.02, 1.3, 40.52], [6.31, 1.3, 39.25], [5.41, 0.03, 39.25], [0.92, 0.03, 37.97], [0.02, 1.3, 37.97], [6.31, 1.3, 36.69], [5.41, 0.03, 36.69], [4.51, 0.03, 35.41], [0.02, 1.3, 35.41], [6.31, 1.3, 34.13], [5.41, 0.03, 34.13], [4.51, 0.02, 32.87], [0.03, 1.3, 32.87], [6.31, 1.29, 31.55], [5.43, 0.03, 31.57], [4.39, 0.03, 30.45], [0.05, 1.31, 30.34], [4.32, 0.03, 42.86], [3.66, 1.3, 43.08], [2.71, 1.3, 41.85], [1.84, 0.03, 41.83], [0.92, 0.03, 40.51], [3.61, 1.3, 40.52], [2.72, 1.3, 39.25], [1.82, 0.03, 39.25], [4.51, 0.03, 37.97], [3.61, 1.3, 37.97], [2.72, 1.3, 36.69], [1.82, 0.03, 36.69], [0.92, 0.03, 35.41], [3.61, 1.3, 35.41], [2.72, 1.3, 34.13], [1.82, 0.03, 34.13], [0.92, 0.03, 32.85], [3.61, 1.29, 32.86], [2.71, 1.28, 31.53], [1.83, 0.03, 31.54], [0.8, 0.03, 30.33], [3.68, 1.3, 30.33]], "relaxed_positions_A": [[1.93, 5.07, 7.32], [5.24, 5.07, 7.32], [0.0, 7.52, 8.98], [0.0, 2.63, 8.98], [3.59, 5.08, 8.96], [3.59, 2.73, 8.96], [3.59, 7.42, 8.96], [5.25, 5.07, 10.63], [1.93, 5.07, 10.63], [5.53, 10.15, 10.88], [1.65, 10.15, 10.88], [3.59, 2.55, 12.56], [3.59, 7.6, 12.55], [0.0, 0.0, 12.54], [0.0, 7.82, 12.55], [0.0, 2.34, 12.54], [1.65, 10.15, 14.2], [5.53, 10.15, 14.2], [1.94, 5.08, 14.48], [5.24, 5.08, 14.48], [0.0, 7.61, 16.14], [0.0, 2.54, 16.14], [3.59, 5.08, 16.14], [3.59, 2.74, 16.14], [3.59, 7.42, 16.14], [5.24, 5.08, 17.79], [1.94, 5.08, 17.79], [5.53, 10.15, 18.07], [1.65, 10.15, 18.07], [3.59, 2.54, 19.73], [3.59, 7.61, 19.73], [0.0, 0.0, 19.73], [0.0, 7.81, 19.73], [0.0, 2.34, 19.73], [1.65, 0.0, 21.38], [5.53, 0.0, 21.38], [1.94, 5.08, 21.66], [5.24, 5.08, 21.66], [0.01, 7.61, 23.29], [0.01, 2.55, 23.29], [3.59, 5.08, 23.32], [3.59, 2.74, 23.33], [3.59, 7.42, 23.32], [5.24, 5.08, 24.97], [1.93, 5.08, 24.96], [5.58, 0.01, 25.06], [1.73, 0.01, 25.21], [3.55, 2.62, 26.94], [3.55, 7.55, 26.94], [7.17, 0.01, 26.78], [7.17, 7.82, 26.81], [7.16, 2.35, 26.81], [1.7, 0.01, 28.39], [5.31, 0.01, 28.18], [0.71, 2.56, 42.9], [0.06, 3.83, 43.13], [6.28, 3.83, 41.89], [5.41, 2.56, 41.87], [4.49, 2.56, 40.55], [0.0, 3.83, 40.57], [6.29, 3.83, 39.3], [5.39, 2.56, 39.3], [0.9, 2.56, 38.02], [0.01, 3.83, 38.02], [6.29, 3.83, 36.74], [5.39, 2.56, 36.74], [4.49, 2.56, 35.46], [0.01, 3.83, 35.46], [6.29, 3.83, 34.18], [5.39, 2.56, 34.18], [4.48, 2.56, 32.92], [0.0, 3.83, 32.9], [6.28, 3.83, 31.58], [5.4, 2.56, 31.61], [4.32, 2.56, 30.58], [0.04, 3.83, 30.34], [4.3, 2.56, 42.9], [3.65, 3.83, 43.13], [2.69, 3.83, 41.89], [1.82, 2.56, 41.87], [0.9, 2.56, 40.55], [3.59, 3.83, 40.57], [2.7, 3.83, 39.3], [1.8, 2.56, 39.3], [4.49, 2.56, 38.02], [3.6, 3.83, 38.02], [2.7, 3.83, 36.74], [1.8, 2.56, 36.74], [0.9, 2.56, 35.46], [3.6, 3.83, 35.46], [2.7, 3.83, 34.18], [1.8, 2.56, 34.18], [0.9, 2.56, 32.91], [3.59, 3.83, 32.9], [2.69, 3.83, 31.57], [1.82, 2.56, 31.59], [0.7, 2.56, 30.56], [3.66, 3.83, 30.32], [0.71, 5.1, 42.9], [0.06, 6.37, 43.13], [6.28, 6.37, 41.89], [5.41, 5.1, 41.87], [4.49, 5.1, 40.55], [0.0, 6.37, 40.57], [6.29, 6.37, 39.3], [5.39, 5.1, 39.3], [0.9, 5.1, 38.02], [0.01, 6.37, 38.02], [6.29, 6.37, 36.74], [5.39, 5.1, 36.74], [4.49, 5.1, 35.46], [0.01, 6.37, 35.46], [6.29, 6.37, 34.18], [5.39, 5.1, 34.18], [4.48, 5.1, 32.92], [0.0, 6.37, 32.9], [6.28, 6.37, 31.58], [5.4, 5.1, 31.6], [4.32, 5.1, 30.56], [0.04, 6.36, 30.34], [4.3, 5.1, 42.9], [3.65, 6.37, 43.13], [2.69, 6.37, 41.89], [1.82, 5.1, 41.87], [0.9, 5.1, 40.55], [3.59, 6.37, 40.57], [2.7, 6.37, 39.3], [1.8, 5.1, 39.3], [4.49, 5.1, 38.02], [3.6, 6.37, 38.02], [2.7, 6.37, 36.74], [1.8, 5.1, 36.74], [0.9, 5.1, 35.46], [3.6, 6.37, 35.46], [2.7, 6.37, 34.18], [1.8, 5.1, 34.18], [0.9, 5.1, 32.92], [3.59, 6.37, 32.9], [2.69, 6.37, 31.57], [1.82, 5.1, 31.59], [0.71, 5.1, 30.56], [3.66, 6.37, 30.32], [0.71, 7.64, 42.9], [0.06, 8.91, 43.13], [6.28, 8.91, 41.89], [5.41, 7.64, 41.87], [4.49, 7.64, 40.55], [0.0, 8.91, 40.57], [6.29, 8.91, 39.3], [5.39, 7.64, 39.3], [0.9, 7.64, 38.02], [0.01, 8.91, 38.02], [6.29, 8.91, 36.74], [5.39, 7.64, 36.74], [4.49, 7.64, 35.46], [0.01, 8.91, 35.46], [6.29, 8.91, 34.18], [5.39, 7.64, 34.18], [4.48, 7.64, 32.92], [0.0, 8.91, 32.91], [6.28, 8.91, 31.58], [5.4, 7.63, 31.61], [4.32, 7.64, 30.57], [0.03, 8.89, 30.37], [4.3, 7.64, 42.9], [3.65, 8.91, 43.13], [2.69, 8.91, 41.89], [1.82, 7.64, 41.87], [0.9, 7.64, 40.55], [3.59, 8.91, 40.57], [2.7, 8.91, 39.3], [1.8, 7.64, 39.3], [4.49, 7.64, 38.02], [3.6, 8.91, 38.02], [2.7, 8.91, 36.74], [1.8, 7.64, 36.74], [0.9, 7.64, 35.46], [3.6, 8.91, 35.46], [2.7, 8.91, 34.18], [1.8, 7.64, 34.18], [0.9, 7.64, 32.91], [3.59, 8.9, 32.9], [2.69, 8.91, 31.57], [1.81, 7.63, 31.59], [0.7, 7.64, 30.56], [3.66, 8.9, 30.35], [0.71, 0.02, 42.9], [0.06, 1.29, 43.13], [6.28, 1.29, 41.89], [5.41, 0.02, 41.87], [4.49, 0.02, 40.55], [0.0, 1.29, 40.57], [6.29, 1.29, 39.3], [5.39, 0.02, 39.3], [0.9, 0.02, 38.02], [0.01, 1.29, 38.02], [6.29, 1.29, 36.74], [5.39, 0.02, 36.74], [4.49, 0.02, 35.46], [0.01, 1.29, 35.46], [6.29, 1.29, 34.18], [5.39, 0.02, 34.18], [4.49, 0.02, 32.91], [0.0, 1.29, 32.91], [6.28, 1.29, 31.58], [5.41, 0.02, 31.6], [4.35, 0.02, 30.52], [0.03, 1.31, 30.37], [4.3, 0.02, 42.9], [3.65, 1.29, 43.13], [2.69, 1.29, 41.89], [1.82, 0.02, 41.87], [0.9, 0.02, 40.55], [3.59, 1.29, 40.57], [2.7, 1.29, 39.3], [1.8, 0.02, 39.3], [4.49, 0.02, 38.02], [3.6, 1.29, 38.02], [2.7, 1.29, 36.74], [1.8, 0.02, 36.74], [0.9, 0.02, 35.46], [3.6, 1.29, 35.46], [2.7, 1.29, 34.18], [1.8, 0.02, 34.18], [0.9, 0.02, 32.9], [3.59, 1.29, 32.9], [2.69, 1.29, 31.57], [1.81, 0.02, 31.58], [0.75, 0.02, 30.43], [3.66, 1.3, 30.35]], "largest_force_eV_per_A": 0.075}, "notes_on_the_results": {"warnings": ["Cs₂PtCl₆'s bare levels, and so the dipole, are those of its partly filled plane, and may be far from a real surface's. So may the line-up, where the crystals hardly bond."]}, "run_times": ["structure search with the learned potential PET-MAD and D3 (230 atoms): 1,491 s on 16 vCPUs (AMD EPYC).", "r²SCAN+rVV10 potentials and edges of a bulk crystal in our DFT code, 2 runs (2 to 9 atoms): 5 to 8 s each on 16 vCPUs (AMD EPYC).", "HSE06 band edges of a bulk crystal in our DFT code, 2 runs (2 to 9 atoms): 6 to 10 s each on 16 vCPUs (AMD EPYC).", "r²SCAN+rVV10 relaxation of a slab in our DFT code, 4 runs (54 to 230 atoms): 71 to 1,791 s each on 16 vCPUs (Intel Xeon).", "r²SCAN+rVV10 single point of a slab in our DFT code, 3 runs (54 to 230 atoms): 39 to 259 s each on 16 vCPUs (Intel Xeon)."]}